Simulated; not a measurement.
{"series": "On bare bixbyite Y₂O₃(111), one Y atom takes 3 Cl and then 2 of a neutral base", "what_changes": "the ligand", "about": "These values are gathered from the members' own records, and the series may have further members that aren't given here. A pair of members is compared in the methods that have both. The methods disagree on it if two put it in opposite orders, each by more than any stated margin, and it's otherwise too close to tell if one is within that margin. Signs are counted likewise. A percentage is null where the mean size is within the margin. Agreement between methods doesn't show that they're right.", "quantities": [{"quantity": "the energy to take up the last ligand, in eV", "methods_and_checks": ["A model of a step in thermal atomic layer etching. Materials and reagents are varied systematically, so this pair needn't be a known or workable etch. Each value is the energy of its equation's right side less the left, so a large positive one is a very unfavourable step. What isn't in square brackets is a gas. Each gas is the one written molecule, though some would condense or form dimers, as those of Al and Ga do strongly. Plane-wave PAW DFT, with no zero-point terms. Learned potentials proposed the structures, r²SCAN+rVV10 converged them, and any other method is a single point on those. RPBE has no dispersion term, so can put a state that dispersion binds, as it does a large adsorbed molecule, far too high. This sort of step hasn't been checked against measurements on surfaces. With two or more ligands on the atom, one search alone can miss a far lower form. "], "members": [{"member": "CH₃CN", "note": "[Y with 3 Cl and 1 CH₃CN, 3 H] + CH₃CN → [Y with 3 Cl and 2 CH₃CN, 3 H]. With 3 Cl and 1 CH₃CN, 1 Cl lies under the surface, and no way there was calculated. So that state's energy isn't that of binding on top. With 3 Cl and 1 CH₃CN, 2 of the surface's own O have changed site. That state's energy includes this, on which the methods can differ much. With 3 Cl and 2 CH₃CN, 1 Cl lies under the surface, and no way there was calculated. So that state's energy isn't that of binding on top. With 3 Cl and 2 CH₃CN, 2 of the surface's own O have changed site. That state's energy includes this, on which the methods can differ much. By a learned potential, the surface with 3 Cl and 2 CH₃CN on its Y atom and 3 H on its O atoms is metastable by about 1.1 eV.", "r²SCAN+rVV10": -0.37, "HSE06-D3(BJ)": -0.38, "rev-vdW-DF2": -0.31, "ωB97M-V": -0.4}, {"member": "CO", "note": "One of its states wasn't found as a sound minimum, though it may have one."}, {"member": "NH₃", "note": "[Y with 3 Cl and 1 NH₃, 3 H] + NH₃ → [Y with 3 Cl and 2 NH₃, 3 H]. With 3 Cl and 1 NH₃, 1 Cl lies under the surface, and no way there was calculated. So that state's energy isn't that of binding on top. With 3 Cl and 1 NH₃, 2 of the surface's own O have changed site. That state's energy includes this, on which the methods can differ much. With 3 Cl and 2 NH₃, 1 Cl lies under the surface, and no way there was calculated. So that state's energy isn't that of binding on top. With 3 Cl and 2 NH₃, 2 of the surface's own O have changed site. That state's energy includes this, on which the methods can differ much. By a learned potential, the surface with 3 Cl and 2 NH₃ on its Y atom and 3 H on its O atoms is metastable by about 1.9 eV.", "r²SCAN+rVV10": -0.45, "HSE06-D3(BJ)": -0.41, "rev-vdW-DF2": -0.38, "RPBE": 0.04, "ωB97M-V": -0.45}, {"member": "NMe₃", "note": "No reliable value was found."}, {"member": "N₂H₄", "note": "[Y with 3 Cl and 1 N₂H₄, 3 H] + N₂H₄ → [Y with 3 Cl and 2 N₂H₄, 3 H]. With 3 Cl and 1 N₂H₄, 2 of the surface's own O have changed site. That state's energy includes this, on which the methods can differ much. With 3 Cl and 2 N₂H₄, 1 Cl lies under the surface, and no way there was calculated. So that state's energy isn't that of binding on top. With 3 Cl and 2 N₂H₄, 2 of the surface's own O have changed site. That state's energy includes this, on which the methods can differ much. By a learned potential, the surface with 3 Cl and 2 N₂H₄ on its Y atom and 3 H on its O atoms is metastable by about 1.2 eV.", "r²SCAN+rVV10": -0.85, "HSE06-D3(BJ)": -0.77, "rev-vdW-DF2": -0.83, "RPBE": -0.53, "ωB97M-V": -0.93}, {"member": "PEt₃", "note": "No reliable value was found."}, {"member": "PMe₃", "note": "[Y with 3 Cl and 1 PMe₃, 3 H] + PMe₃ → [Y with 3 Cl and 2 PMe₃, 3 H]. With 3 Cl and 1 PMe₃, 1 Cl lies under the surface, and no way there was calculated. So that state's energy isn't that of binding on top. With 3 Cl and 1 PMe₃, 2 of the surface's own O have changed site. That state's energy includes this, on which the methods can differ much. With 3 Cl and 2 PMe₃, 1 Cl lies under the surface, and no way there was calculated. So that state's energy isn't that of binding on top. With 3 Cl and 2 PMe₃, 2 of the surface's own O have changed site. That state's energy includes this, on which the methods can differ much. PMe₃ is trimethylphosphine. By a learned potential, the surface with 3 Cl and 2 PMe₃ on its Y atom and 3 H on its O atoms is metastable by about 1.2 eV.", "r²SCAN+rVV10": -0.63, "HSE06-D3(BJ)": -0.75, "rev-vdW-DF2": -0.51, "RPBE": 0.52, "ωB97M-V": -0.7}, {"member": "THF", "note": "[Y with 3 Cl and 1 THF, 3 H] + THF → [Y with 3 Cl and 2 THF, 3 H]. With 3 Cl and 1 THF, 1 Cl lies under the surface, and no way there was calculated. So that state's energy isn't that of binding on top. With 3 Cl and 1 THF, 2 of the surface's own O have changed site. That state's energy includes this, on which the methods can differ much. With 3 Cl and 2 THF, 1 Cl lies under the surface, and no way there was calculated. So that state's energy isn't that of binding on top. With 3 Cl and 2 THF, 2 of the surface's own O have changed site. That state's energy includes this, on which the methods can differ much. THF is tetrahydrofuran. By a learned potential, the surface with 3 Cl and 2 THF on its Y atom and 3 H on its O atoms is metastable by about 1.0 eV.", "r²SCAN+rVV10": -0.59, "HSE06-D3(BJ)": -0.57, "rev-vdW-DF2": -0.46, "RPBE": 0.55, "ωB97M-V": -0.66}, {"member": "py", "note": "[Y with 3 Cl and 1 py, 3 H] + pyridine → [Y with 3 Cl and 2 py, 3 H]. With 3 Cl and 1 py, 1 Cl lies under the surface, and no way there was calculated. So that state's energy isn't that of binding on top. With 3 Cl and 1 py, 2 of the surface's own O have changed site. That state's energy includes this, on which the methods can differ much. With 3 Cl and 2 py, 1 Cl lies under the surface, and no way there was calculated. So that state's energy isn't that of binding on top. With 3 Cl and 2 py, 2 of the surface's own O have changed site. That state's energy includes this, on which the methods can differ much. py is pyridine. By a learned potential, the surface with 3 Cl and 2 py on its Y atom and 3 H on its O atoms is metastable by about 1.4 eV.", "r²SCAN+rVV10": -0.61, "HSE06-D3(BJ)": -0.65, "rev-vdW-DF2": -0.49, "RPBE": 0.37, "ωB97M-V": -0.68}]}, {"quantity": "the energy for the atom to leave with its ligands, in eV", "methods_and_checks": ["A model of a step in thermal atomic layer etching. Materials and reagents are varied systematically, so this pair needn't be a known or workable etch. Each value is the energy of its equation's right side less the left, so a large positive one is a very unfavourable step. What isn't in square brackets is a gas. Each gas is the one written molecule, though some would condense or form dimers, as those of Al and Ga do strongly. Plane-wave PAW DFT, with no zero-point terms. Learned potentials proposed the structures, r²SCAN+rVV10 converged them, and any other method is a single point on those. RPBE has no dispersion term, so can put a state that dispersion binds, as it does a large adsorbed molecule, far too high. This sort of step hasn't been checked against measurements on surfaces. With two or more ligands on the atom, one search alone can miss a far lower form. "], "members": [{"member": "CH₃CN", "note": "[Y with 3 Cl and 2 CH₃CN, 3 H] → [vacancy, 3 H] + YCl₃(CH₃CN)₂. With 3 Cl and 2 CH₃CN, 1 Cl lies under the surface, and no way there was calculated. So that state's energy isn't that of binding on top. With 3 Cl and 2 CH₃CN, 2 of the surface's own O have changed site. That state's energy includes this, on which the methods can differ much. By a learned potential, the surface with 3 Cl and 2 CH₃CN on its Y atom and 3 H on its O atoms is metastable by about 1.1 eV.", "r²SCAN+rVV10": 6.07, "HSE06-D3(BJ)": 6.21, "rev-vdW-DF2": 5.38, "RPBE": 2.83, "ωB97M-V": 6.52}, {"member": "CO", "note": "One of its states wasn't found as a sound minimum, though it may have one."}, {"member": "NH₃", "note": "[Y with 3 Cl and 2 NH₃, 3 H] → [vacancy, 3 H] + YCl₃(NH₃)₂. With 3 Cl and 2 NH₃, 1 Cl lies under the surface, and no way there was calculated. So that state's energy isn't that of binding on top. With 3 Cl and 2 NH₃, 2 of the surface's own O have changed site. That state's energy includes this, on which the methods can differ much. By a learned potential, the surface with 3 Cl and 2 NH₃ on its Y atom and 3 H on its O atoms is metastable by about 1.9 eV.", "r²SCAN+rVV10": 5.84, "HSE06-D3(BJ)": 5.91, "rev-vdW-DF2": 5.2, "RPBE": 2.98, "ωB97M-V": 6.22}, {"member": "NMe₃", "note": "No reliable value was found."}, {"member": "N₂H₄", "note": "[Y with 3 Cl and 2 N₂H₄, 3 H] → [vacancy, 3 H] + YCl₃(N₂H₄)₂. With 3 Cl and 2 N₂H₄, 1 Cl lies under the surface, and no way there was calculated. So that state's energy isn't that of binding on top. With 3 Cl and 2 N₂H₄, 2 of the surface's own O have changed site. That state's energy includes this, on which the methods can differ much. By a learned potential, the surface with 3 Cl and 2 N₂H₄ on its Y atom and 3 H on its O atoms is metastable by about 1.2 eV.", "r²SCAN+rVV10": 6.31, "HSE06-D3(BJ)": 6.46, "rev-vdW-DF2": 5.66, "RPBE": 3.35, "ωB97M-V": 6.73}, {"member": "PEt₃", "note": "No reliable value was found."}, {"member": "PMe₃", "note": "[Y with 3 Cl and 2 PMe₃, 3 H] → [vacancy, 3 H] + YCl₃(PMe₃)₂. With 3 Cl and 2 PMe₃, 1 Cl lies under the surface, and no way there was calculated. So that state's energy isn't that of binding on top. With 3 Cl and 2 PMe₃, 2 of the surface's own O have changed site. That state's energy includes this, on which the methods can differ much. By a learned potential, the surface with 3 Cl and 2 PMe₃ on its Y atom and 3 H on its O atoms is metastable by about 1.2 eV.", "r²SCAN+rVV10": 6.16, "HSE06-D3(BJ)": 6.43, "rev-vdW-DF2": 5.47, "RPBE": 2.47, "ωB97M-V": 6.7}, {"member": "THF", "note": "[Y with 3 Cl and 2 THF, 3 H] → [vacancy, 3 H] + YCl₃(THF)₂. With 3 Cl and 2 THF, 1 Cl lies under the surface, and no way there was calculated. So that state's energy isn't that of binding on top. With 3 Cl and 2 THF, 2 of the surface's own O have changed site. That state's energy includes this, on which the methods can differ much. By a learned potential, the surface with 3 Cl and 2 THF on its Y atom and 3 H on its O atoms is metastable by about 1.0 eV.", "r²SCAN+rVV10": 5.98, "HSE06-D3(BJ)": 6.17, "rev-vdW-DF2": 5.3, "RPBE": 2.6, "ωB97M-V": 6.45}, {"member": "py", "note": "[Y with 3 Cl and 2 py, 3 H] → [vacancy, 3 H] + YCl₃(py)₂. With 3 Cl and 2 py, 1 Cl lies under the surface, and no way there was calculated. So that state's energy isn't that of binding on top. With 3 Cl and 2 py, 2 of the surface's own O have changed site. That state's energy includes this, on which the methods can differ much. By a learned potential, the surface with 3 Cl and 2 py on its Y atom and 3 H on its O atoms is metastable by about 1.4 eV.", "r²SCAN+rVV10": 5.98, "HSE06-D3(BJ)": 6.17, "rev-vdW-DF2": 5.29, "RPBE": 2.65, "ωB97M-V": 6.43}], "agreement": {"margin": 0.03, "all methods but RPBE": {"on_each_member's_sign": {"agree": 6, "disagree": 0}, "on_each_pair's_order": {"agree": 13, "disagree": 0, "too_close_to_tell": 2}}, "all methods": {"on_each_member's_sign": {"agree": 6, "disagree": 0}, "on_each_pair's_order": {"agree": 6, "disagree": 7, "too_close_to_tell": 2}}, "HSE06-D3(BJ) against r²SCAN+rVV10": {"on_each_member's_sign": {"agree": 6, "disagree": 0}, "on_each_pair's_order": {"agree": 13, "disagree": 0, "too_close_to_tell": 2}, "mean_difference": 0.168, "mean_absolute_difference_as_percent_of_the_mean_size": 2.8, "mean_absolute_difference_in_changes_between_members_as_percent_of_their_mean_size": 39.9}, "rev-vdW-DF2 against r²SCAN+rVV10": {"on_each_member's_sign": {"agree": 6, "disagree": 0}, "on_each_pair's_order": {"agree": 14, "disagree": 0, "too_close_to_tell": 1}, "mean_difference": -0.673, "mean_absolute_difference_as_percent_of_the_mean_size": 11.1, "mean_absolute_difference_in_changes_between_members_as_percent_of_their_mean_size": 12.8}, "ωB97M-V against r²SCAN+rVV10": {"on_each_member's_sign": {"agree": 6, "disagree": 0}, "on_each_pair's_order": {"agree": 13, "disagree": 0, "too_close_to_tell": 2}, "mean_difference": 0.452, "mean_absolute_difference_as_percent_of_the_mean_size": 7.5, "mean_absolute_difference_in_changes_between_members_as_percent_of_their_mean_size": 31.9}, "RPBE against r²SCAN+rVV10": {"on_each_member's_sign": {"agree": 6, "disagree": 0}, "on_each_pair's_order": {"agree": 7, "disagree": 7, "too_close_to_tell": 1}, "mean_difference": -3.24, "mean_absolute_difference_as_percent_of_the_mean_size": 53.5, "mean_absolute_difference_in_changes_between_members_as_percent_of_their_mean_size": 184.6}}}, {"quantity": "the energy of the whole removal from this site, in eV", "methods_and_checks": ["A model of a step in thermal atomic layer etching. Materials and reagents are varied systematically, so this pair needn't be a known or workable etch. Each value is the energy of its equation's right side less the left, so a large positive one is a very unfavourable step. What isn't in square brackets is a gas. Each gas is the one written molecule, though some would condense or form dimers, as those of Al and Ga do strongly. Plane-wave PAW DFT, with no zero-point terms. Learned potentials proposed the structures, r²SCAN+rVV10 converged them, and any other method is a single point on those. RPBE has no dispersion term, so can put a state that dispersion binds, as it does a large adsorbed molecule, far too high. This sort of step hasn't been checked against measurements on surfaces. With two or more ligands on the atom, one search alone can miss a far lower form. "], "members": [{"member": "CH₃CN", "note": "[surface] + 3 HCl + 2 CH₃CN → [vacancy, 3 H] + YCl₃(CH₃CN)₂.", "r²SCAN+rVV10": -2.48, "HSE06-D3(BJ)": -2.4, "rev-vdW-DF2": -2.22, "RPBE": -2.37, "ωB97M-V": -2.32}, {"member": "CO", "note": "[surface] + 3 HCl + 2 CO → [vacancy, 3 H] + YCl₃(CO)₂.", "r²SCAN+rVV10": -1.43, "HSE06-D3(BJ)": -1.35, "rev-vdW-DF2": -1.26, "RPBE": -1.51, "ωB97M-V": -1.18}, {"member": "NH₃", "note": "[surface] + 3 HCl + 2 NH₃ → [vacancy, 3 H] + YCl₃(NH₃)₂.", "r²SCAN+rVV10": -2.97, "HSE06-D3(BJ)": -2.9, "rev-vdW-DF2": -2.68, "RPBE": -2.82, "ωB97M-V": -2.84}, {"member": "NMe₃", "note": "[surface] + 3 HCl + 2 NMe₃ → [vacancy, 3 H] + YCl₃(NMe₃)₂. Its own record lists a doubt.", "r²SCAN+rVV10": -3.28, "HSE06-D3(BJ)": -3.19, "rev-vdW-DF2": -2.94, "RPBE": -2.56, "ωB97M-V": -3.22}, {"member": "N₂H₄", "note": "[surface] + 3 HCl + 2 N₂H₄ → [vacancy, 3 H] + YCl₃(N₂H₄)₂.", "r²SCAN+rVV10": -3.2, "HSE06-D3(BJ)": -3.02, "rev-vdW-DF2": -2.85, "RPBE": -2.65, "ωB97M-V": -3.02}, {"member": "PEt₃", "note": "[surface] + 3 HCl + 2 PEt₃ → [vacancy, 3 H] + YCl₃(PEt₃)₂.", "r²SCAN+rVV10": -2.98, "HSE06-D3(BJ)": -3.08, "rev-vdW-DF2": -2.66, "RPBE": -2.42, "ωB97M-V": -2.81}, {"member": "PMe₃", "note": "[surface] + 3 HCl + 2 PMe₃ → [vacancy, 3 H] + YCl₃(PMe₃)₂.", "r²SCAN+rVV10": -2.81, "HSE06-D3(BJ)": -2.88, "rev-vdW-DF2": -2.5, "RPBE": -2.47, "ωB97M-V": -2.6}, {"member": "THF", "note": "[surface] + 3 HCl + 2 THF → [vacancy, 3 H] + YCl₃(THF)₂.", "r²SCAN+rVV10": -3.03, "HSE06-D3(BJ)": -2.88, "rev-vdW-DF2": -2.7, "RPBE": -2.43, "ωB97M-V": -2.94}, {"member": "py", "note": "[surface] + 3 HCl + 2 pyridine → [vacancy, 3 H] + YCl₃(py)₂.", "r²SCAN+rVV10": -3.08, "HSE06-D3(BJ)": -3.03, "rev-vdW-DF2": -2.8, "RPBE": -2.68, "ωB97M-V": -2.98}], "agreement": {"margin": 0.03, "all methods but RPBE": {"on_each_member's_sign": {"agree": 9, "disagree": 0}, "on_each_pair's_order": {"agree": 28, "disagree": 3, "too_close_to_tell": 5}}, "all methods": {"on_each_member's_sign": {"agree": 9, "disagree": 0}, "on_each_pair's_order": {"agree": 22, "disagree": 12, "too_close_to_tell": 2}}, "HSE06-D3(BJ) against r²SCAN+rVV10": {"on_each_member's_sign": {"agree": 9, "disagree": 0}, "on_each_pair's_order": {"agree": 28, "disagree": 3, "too_close_to_tell": 5}, "mean_difference": 0.0589, "mean_absolute_difference_as_percent_of_the_mean_size": 3.4, "mean_absolute_difference_in_changes_between_members_as_percent_of_their_mean_size": 18.4}, "rev-vdW-DF2 against r²SCAN+rVV10": {"on_each_member's_sign": {"agree": 9, "disagree": 0}, "on_each_pair's_order": {"agree": 34, "disagree": 0, "too_close_to_tell": 2}, "mean_difference": 0.294, "mean_absolute_difference_as_percent_of_the_mean_size": 10.5, "mean_absolute_difference_in_changes_between_members_as_percent_of_their_mean_size": 10.7}, "ωB97M-V against r²SCAN+rVV10": {"on_each_member's_sign": {"agree": 9, "disagree": 0}, "on_each_pair's_order": {"agree": 35, "disagree": 0, "too_close_to_tell": 1}, "mean_difference": 0.15, "mean_absolute_difference_as_percent_of_the_mean_size": 5.3, "mean_absolute_difference_in_changes_between_members_as_percent_of_their_mean_size": 13.0}, "RPBE against r²SCAN+rVV10": {"on_each_member's_sign": {"agree": 9, "disagree": 0}, "on_each_pair's_order": {"agree": 25, "disagree": 8, "too_close_to_tell": 3}, "mean_difference": 0.372, "mean_absolute_difference_as_percent_of_the_mean_size": 13.9, "mean_absolute_difference_in_changes_between_members_as_percent_of_their_mean_size": 56.1}}}, {"quantity": "the energy of the whole removal from the bulk crystal, in eV", "methods_and_checks": ["A model of a step in thermal atomic layer etching. Materials and reagents are varied systematically, so this pair needn't be a known or workable etch. Each value is the energy of its equation's right side less the left, so a large positive one is a very unfavourable step. What isn't in square brackets is a gas. Each gas is the one written molecule, though some would condense or form dimers, as those of Al and Ga do strongly. Plane-wave PAW DFT, with no zero-point terms. Learned potentials proposed the structures, r²SCAN+rVV10 converged them, and any other method is a single point on those. RPBE has no dispersion term, so can put a state that dispersion binds, as it does a large adsorbed molecule, far too high. This sort of step hasn't been checked against measurements on surfaces. With two or more ligands on the atom, one search alone can miss a far lower form. "], "members": [{"member": "CH₃CN", "note": "[Y's share of the crystal] + 3 HCl + 2 CH₃CN → YCl₃(CH₃CN)₂ + 1.5 H₂O.", "r²SCAN+rVV10": -1.07, "HSE06-D3(BJ)": -1.0, "rev-vdW-DF2": -0.98, "RPBE": -1.49, "ωB97M-V": -0.95}, {"member": "CO", "note": "[Y's share of the crystal] + 3 HCl + 2 CO → YCl₃(CO)₂ + 1.5 H₂O.", "r²SCAN+rVV10": -0.02, "HSE06-D3(BJ)": 0.05, "rev-vdW-DF2": -0.02, "RPBE": -0.63, "ωB97M-V": 0.2}, {"member": "NH₃", "note": "[Y's share of the crystal] + 3 HCl + 2 NH₃ → YCl₃(NH₃)₂ + 1.5 H₂O.", "r²SCAN+rVV10": -1.56, "HSE06-D3(BJ)": -1.5, "rev-vdW-DF2": -1.43, "RPBE": -1.94, "ωB97M-V": -1.46}, {"member": "NMe₃", "note": "[Y's share of the crystal] + 3 HCl + 2 NMe₃ → YCl₃(NMe₃)₂ + 1.5 H₂O. Its own record lists a doubt.", "r²SCAN+rVV10": -1.87, "HSE06-D3(BJ)": -1.79, "rev-vdW-DF2": -1.7, "RPBE": -1.68, "ωB97M-V": -1.84}, {"member": "N₂H₄", "note": "[Y's share of the crystal] + 3 HCl + 2 N₂H₄ → YCl₃(N₂H₄)₂ + 1.5 H₂O.", "r²SCAN+rVV10": -1.79, "HSE06-D3(BJ)": -1.62, "rev-vdW-DF2": -1.61, "RPBE": -1.77, "ωB97M-V": -1.64}, {"member": "PEt₃", "note": "[Y's share of the crystal] + 3 HCl + 2 PEt₃ → YCl₃(PEt₃)₂ + 1.5 H₂O.", "r²SCAN+rVV10": -1.57, "HSE06-D3(BJ)": -1.68, "rev-vdW-DF2": -1.41, "RPBE": -1.54, "ωB97M-V": -1.44}, {"member": "PMe₃", "note": "[Y's share of the crystal] + 3 HCl + 2 PMe₃ → YCl₃(PMe₃)₂ + 1.5 H₂O.", "r²SCAN+rVV10": -1.4, "HSE06-D3(BJ)": -1.48, "rev-vdW-DF2": -1.26, "RPBE": -1.59, "ωB97M-V": -1.23}, {"member": "THF", "note": "[Y's share of the crystal] + 3 HCl + 2 THF → YCl₃(THF)₂ + 1.5 H₂O.", "r²SCAN+rVV10": -1.62, "HSE06-D3(BJ)": -1.48, "rev-vdW-DF2": -1.45, "RPBE": -1.55, "ωB97M-V": -1.56}, {"member": "py", "note": "[Y's share of the crystal] + 3 HCl + 2 pyridine → YCl₃(py)₂ + 1.5 H₂O.", "r²SCAN+rVV10": -1.66, "HSE06-D3(BJ)": -1.63, "rev-vdW-DF2": -1.55, "RPBE": -1.8, "ωB97M-V": -1.6}], "agreement": {"margin": 0.03, "all methods but RPBE": {"on_each_member's_sign": {"agree": 8, "disagree": 0, "too_close_to_tell": 1}, "on_each_pair's_order": {"agree": 28, "disagree": 3, "too_close_to_tell": 5}}, "all methods": {"on_each_member's_sign": {"agree": 8, "disagree": 1}, "on_each_pair's_order": {"agree": 22, "disagree": 12, "too_close_to_tell": 2}}, "HSE06-D3(BJ) against r²SCAN+rVV10": {"on_each_member's_sign": {"agree": 8, "disagree": 0, "too_close_to_tell": 1}, "on_each_pair's_order": {"agree": 28, "disagree": 3, "too_close_to_tell": 5}, "mean_difference": 0.0478, "mean_absolute_difference_as_percent_of_the_mean_size": 6.4, "mean_absolute_difference_in_changes_between_members_as_percent_of_their_mean_size": 18.6}, "rev-vdW-DF2 against r²SCAN+rVV10": {"on_each_member's_sign": {"agree": 8, "disagree": 0, "too_close_to_tell": 1}, "on_each_pair's_order": {"agree": 34, "disagree": 0, "too_close_to_tell": 2}, "mean_difference": 0.128, "mean_absolute_difference_as_percent_of_the_mean_size": 9.2, "mean_absolute_difference_in_changes_between_members_as_percent_of_their_mean_size": 10.9}, "ωB97M-V against r²SCAN+rVV10": {"on_each_member's_sign": {"agree": 8, "disagree": 0, "too_close_to_tell": 1}, "on_each_pair's_order": {"agree": 35, "disagree": 0, "too_close_to_tell": 1}, "mean_difference": 0.116, "mean_absolute_difference_as_percent_of_the_mean_size": 8.3, "mean_absolute_difference_in_changes_between_members_as_percent_of_their_mean_size": 12.8}, "RPBE against r²SCAN+rVV10": {"on_each_member's_sign": {"agree": 8, "disagree": 0, "too_close_to_tell": 1}, "on_each_pair's_order": {"agree": 25, "disagree": 8, "too_close_to_tell": 3}, "mean_difference": -0.159, "mean_absolute_difference_as_percent_of_the_mean_size": 16.3, "mean_absolute_difference_in_changes_between_members_as_percent_of_their_mean_size": 56.2}}}]}